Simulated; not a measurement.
{"series": "Wet etching by two HF, with 3 further water molecules: MH–H with two M′H₃ groups", "what_changes": "the elements M and M′", "about": "These values are gathered from the members' own records, and the series may have further members that aren't given here. A pair of members is compared in the methods that have both. The methods disagree on it if two put it in opposite orders, each by more than any stated margin, and it's otherwise too close to tell if one is within that margin. Signs are counted likewise. A percentage is null where the mean size is within the margin. Agreement between methods doesn't show that they're right.", "quantities": [{"quantity": "the free-energy barrier at 25 °C, in kJ/mol, as the largest rise from the separate reactants, their complex or an intermediate", "methods_and_checks": ["Each cluster is a free molecule, whose name gives the bond that breaks after a dash, or as atoms 1 and 2 of its SMILES, and one step's rate isn't a film's etch rate. The functionals' values are def2-TZVPD single points by PySCF 2.15.1, in SMD water unless another continuum is named, on B3LYP-D4's structures, which a learned potential proposed, and with B3LYP-D4's vibrations. Any CCSD(T) is Psi4 1.11's DLPNO, with MP2's correction to the basis limit and ωB97M-V's solvation. The separate reactants are the cluster alone, and the etchant with its waters, each at 1 mol/L but for water, which is pure. Every method's barrier is along the path whose top is the lowest found by ωB97M-V, though it may start from a minimum beside that path, and every method's highest free energy is on that same path, which needn't be the lowest by the other methods. These calculations missed their check against measurements. ωB97M-V's barriers are 13 kJ/mol (17%) off on average for molecules in water, and order 49 of 53 clearly different pairs rightly, but its differences are about as far off as the measured ones are large. Against films' etch rates it's 27 kJ/mol (30%) off for Si, Ge and their compounds, and 44 (54%) too low for metals' oxides. It orders only 24 of 35 clear pairs of films rightly, and wrongly makes nitride faster than silica in dilute HF, and Ge slower than Si in H₂O₂.", "The etchant's parts start together, and the cost of bringing them together from a dilute bath is left out."], "members": [{"member": "SiH(SiH₃)₂–H", "note": "Associative. Its zero leaves out the coming together of HF and HF from a dilute bath, whose free energy is +4 kJ/mol by ωB97M-V at 1 mol/L, from three waters round each.", "ωB97M-V": 92.5, "PBE0-D3(BJ)": 90.9, "r²SCAN-D4": 83.3, "LC-ωPBE-D3(BJ)": 94.7, "CCSD(T)": 108.6, "ωB97M-V in C-PCM": 106.7}, {"member": "GeH(GeH₃)₂–H", "note": "Direct. Its zero leaves out the coming together of HF and HF from a dilute bath, whose free energy is +4 kJ/mol by ωB97M-V at 1 mol/L, from three waters round each.", "ωB97M-V": 139.1, "PBE0-D3(BJ)": 137.7, "r²SCAN-D4": 125.3, "LC-ωPBE-D3(BJ)": 143.2, "ωB97M-V in C-PCM": 153.7}], "agreement": {"margin": 4.0, "all methods": {"on_each_member's_sign": {"agree": 2, "disagree": 0}, "on_each_pair's_order": {"agree": 1, "disagree": 0}}, "PBE0-D3(BJ) against ωB97M-V": {"on_each_member's_sign": {"agree": 2, "disagree": 0}, "on_each_pair's_order": {"agree": 1, "disagree": 0}, "mean_difference": -1.5, "mean_absolute_difference_as_percent_of_the_mean_size": 1.3, "mean_absolute_difference_in_changes_between_members_as_percent_of_their_mean_size": 0.4}, "r²SCAN-D4 against ωB97M-V": {"on_each_member's_sign": {"agree": 2, "disagree": 0}, "on_each_pair's_order": {"agree": 1, "disagree": 0}, "mean_difference": -11.5, "mean_absolute_difference_as_percent_of_the_mean_size": 9.9, "mean_absolute_difference_in_changes_between_members_as_percent_of_their_mean_size": 9.9}, "LC-ωPBE-D3(BJ) against ωB97M-V": {"on_each_member's_sign": {"agree": 2, "disagree": 0}, "on_each_pair's_order": {"agree": 1, "disagree": 0}, "mean_difference": 3.15, "mean_absolute_difference_as_percent_of_the_mean_size": 2.7, "mean_absolute_difference_in_changes_between_members_as_percent_of_their_mean_size": 4.1}, "ωB97M-V in C-PCM against ωB97M-V": {"on_each_member's_sign": {"agree": 2, "disagree": 0}, "on_each_pair's_order": {"agree": 1, "disagree": 0}, "mean_difference": 14.4, "mean_absolute_difference_as_percent_of_the_mean_size": 12.4, "mean_absolute_difference_in_changes_between_members_as_percent_of_their_mean_size": 0.9}}}, {"quantity": "the path's highest free energy above the separate reactants at 25 °C, in kJ/mol", "methods_and_checks": ["Each cluster is a free molecule, whose name gives the bond that breaks after a dash, or as atoms 1 and 2 of its SMILES, and one step's rate isn't a film's etch rate. The functionals' values are def2-TZVPD single points by PySCF 2.15.1, in SMD water unless another continuum is named, on B3LYP-D4's structures, which a learned potential proposed, and with B3LYP-D4's vibrations. Any CCSD(T) is Psi4 1.11's DLPNO, with MP2's correction to the basis limit and ωB97M-V's solvation. The separate reactants are the cluster alone, and the etchant with its waters, each at 1 mol/L but for water, which is pure. Every method's barrier is along the path whose top is the lowest found by ωB97M-V, though it may start from a minimum beside that path, and every method's highest free energy is on that same path, which needn't be the lowest by the other methods. These calculations missed their check against measurements. ωB97M-V's barriers are 13 kJ/mol (17%) off on average for molecules in water, and order 49 of 53 clearly different pairs rightly, but its differences are about as far off as the measured ones are large. Against films' etch rates it's 27 kJ/mol (30%) off for Si, Ge and their compounds, and 44 (54%) too low for metals' oxides. It orders only 24 of 35 clear pairs of films rightly, and wrongly makes nitride faster than silica in dilute HF, and Ge slower than Si in H₂O₂.", "The etchant's parts start together, and the cost of bringing them together from a dilute bath is left out."], "members": [{"member": "SiH(SiH₃)₂–H", "ωB97M-V": 92.5, "PBE0-D3(BJ)": 90.9, "r²SCAN-D4": 83.3, "LC-ωPBE-D3(BJ)": 94.7, "CCSD(T)": 108.6, "ωB97M-V in C-PCM": 106.7}, {"member": "GeH(GeH₃)₂–H", "ωB97M-V": 139.1, "PBE0-D3(BJ)": 137.7, "r²SCAN-D4": 125.3, "LC-ωPBE-D3(BJ)": 143.2, "ωB97M-V in C-PCM": 153.7}], "agreement": {"margin": 4.0, "all methods": {"on_each_member's_sign": {"agree": 2, "disagree": 0}, "on_each_pair's_order": {"agree": 1, "disagree": 0}}, "PBE0-D3(BJ) against ωB97M-V": {"on_each_member's_sign": {"agree": 2, "disagree": 0}, "on_each_pair's_order": {"agree": 1, "disagree": 0}, "mean_difference": -1.5, "mean_absolute_difference_as_percent_of_the_mean_size": 1.3, "mean_absolute_difference_in_changes_between_members_as_percent_of_their_mean_size": 0.4}, "r²SCAN-D4 against ωB97M-V": {"on_each_member's_sign": {"agree": 2, "disagree": 0}, "on_each_pair's_order": {"agree": 1, "disagree": 0}, "mean_difference": -11.5, "mean_absolute_difference_as_percent_of_the_mean_size": 9.9, "mean_absolute_difference_in_changes_between_members_as_percent_of_their_mean_size": 9.9}, "LC-ωPBE-D3(BJ) against ωB97M-V": {"on_each_member's_sign": {"agree": 2, "disagree": 0}, "on_each_pair's_order": {"agree": 1, "disagree": 0}, "mean_difference": 3.15, "mean_absolute_difference_as_percent_of_the_mean_size": 2.7, "mean_absolute_difference_in_changes_between_members_as_percent_of_their_mean_size": 4.1}, "ωB97M-V in C-PCM against ωB97M-V": {"on_each_member's_sign": {"agree": 2, "disagree": 0}, "on_each_pair's_order": {"agree": 1, "disagree": 0}, "mean_difference": 14.4, "mean_absolute_difference_as_percent_of_the_mean_size": 12.4, "mean_absolute_difference_in_changes_between_members_as_percent_of_their_mean_size": 0.9}}}]}